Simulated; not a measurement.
{"material": "F-43m CdSe(110) on I-42d CdSnP₂(101)", "family": "junctions of semiconductors and insulators", "design": {"substrate": "CdSnP2", "film": "CdSe F-43m", "fit": 1}, "method": "One abrupt interface between two stoichiometric slabs in vacuum, at 0 K, with the film strained to the substrate. Indices are on the axes of each space group's standard setting. Each crystal was relaxed beforehand in r²SCAN+rVV10 in VASP. The learned potential PET-MAD ranked its faces and endings, and with D3 chose the arrangement, and but for magnetic metals and some other magnets set the film's thinning and inner displacements and each slab's far face, which DFT holds as they are. r²SCAN+rVV10 in our DFT code (PAW, 480 eV, dipole correction) relaxed up to 6 Å on each side of the interface, and the same atoms of each slab alone, for up to three pairs of endings. The values are those of the pair with the highest work of separation less the cost of its two cuts, which is the potential's less what the bare slabs gain in DFT. Band edges are those of the unstrained bulk crystals in HSE06, plus any spin–orbit shift from r²SCAN in VASP, lined up by the atoms' potentials in each slab's middle, and followed to the interface along any field there.", "check_against_measurements": {"summary": "The valence offsets were compared with published measurements on 103 pairs, whatever face was measured, and the conduction offsets on 40, many of them derived from measured gaps. They were 0.91 and 0.93 eV off (root mean square). Half of the valence offsets were within 0.38 eV, but 19 missed by over 1 eV, and the worst by 3.9 eV. Sorted afterwards, those with a face that is said to be made neutral by a partly filled plane, or with a warning of a field, did no better than predicting no change, and those with a gap of over 6 eV were about 1.2 eV off. The work and the dipole are unchecked. About a fifth of the library was added after this comparison: most of its magnets, ordered alloys and semimetals, every crystal of over 24 atoms, and those with Pr, Nd or a noble gas.", "properties": {"valence offset": {"bar": "missed, with a mean error in a change of 0.92 eV, against a bar of 0.35 and 1.76 for predicting no change", "least_change_taken_as_resolved": "0.95 eV"}, "conduction offset": {"bar": "missed, with a mean error in a change of 0.70 eV, against a bar of 0.35 and 1.42 for predicting no change", "least_change_taken_as_resolved": "0.95 eV"}}}, "known_limit": "Our DFT code often warns that a k-mesh, which is shifted off Γ, lacks the crystal's symmetry. For 107 bulk crystals with that warning, the HSE06 gaps were within 0.1 eV of VASP's. Its effect on the slabs is untested.", "warnings": ["Nothing tests how far the two crystals would react in time, or whether this interface could be grown. Other faces, endings or oxygen contents can give very different values."], "caution": "Some of these results are doubtful; see the notes after them.", "substrate": {"formula": "CdSnP2", "space_group": "I-42d", "lattice_lengths_A": [5.911, 5.911, 11.564], "face": "(101)", "cells_in_the_ending": 2, "outer_planes_before_relaxing": "Cd, P at 0.7 Å, Cd at 1.3 Å, P₂ at 2.0 Å", "on_the_relaxed_bare_face": "each element's outermost atom lies at a depth of 0.0 Å for P, 0.5 Å for Cd and 2.1 Å for Sn", "hse06_gap_eV": 1.2, "r2scan_rvv10_gap_without_spin_orbit_coupling_eV": 0.82, "spin_orbit_coupling_included": true, "bare_ionisation_energy_eV": 5.38, "bare_electron_affinity_eV": 4.18}, "film": {"formula": "CdSe", "space_group": "F-43m", "lattice_lengths_A": [6.111, 6.111, 6.111], "face": "(110)", "cells_in_the_ending": 1, "outer_planes_before_relaxing": "CdSe, CdSe at 2.2 Å", "on_the_relaxed_bare_face": "each element's outermost atom lies at a depth of 0.0 Å for Se and 0.7 Å for Cd", "note": "The lattice lengths are the unstrained crystal's, and the bare levels the strained film's.", "hse06_gap_eV": 1.39, "r2scan_rvv10_gap_without_spin_orbit_coupling_eV": 1.01, "spin_orbit_coupling_included": true, "bare_ionisation_energy_eV": 6.14, "bare_electron_affinity_eV": 4.75}, "fit": "3 cells of CdSe(110) on 2 of CdSnP₂(101), with [001] along [010], in 76.8 Å² and 146 atoms; the film is strained by +0.2% and −3.3% in the plane and +1.9% along its normal", "values": {"valence_offset_eV": -0.26, "conduction_offset_eV": -0.07, "work_of_separation_J_per_m2": 0.73, "shortest_distance_across_A": 2.51, "interface_dipole_eV": 0.5, "alignment": "between types I and II, as the two conduction edges are nearly level"}, "standard_errors": {}, "definitions": {"valence_offset_eV": "The film's valence edge less the substrate's.", "conduction_offset_eV": "The film's conduction edge less the substrate's.", "work_of_separation_J_per_m2": "The energy to part the interface into two relaxed slabs, with the film still strained.", "shortest_distance_across_A": "The shortest distance between an atom of the substrate and one of the film.", "interface_dipole_eV": "How far joining raises the film's levels against the substrate's, from where a common vacuum level puts them."}, "search": ["the learned potential PET-MAD, with D3's dispersion, relaxed 32 placings of 2 pairs of endings, and has a work of separation of 0.76 J/m² for this one", "CdSnP₂(101) is made neutral by a partly filled outer plane, and ends, before relaxing and in 2 cells of its face, in Cd, P at 0.7 Å, Cd at 1.3 Å, P₂ at 2.0 Å", "CdSe ends, before relaxing and in one cell of its face, in CdSe, CdSe at 2.2 Å"], "other_endings": ["in the same DFT with CdSnP₂ ending in P, Cd₂ at 0.7 Å, P₂ at 1.4 Å, Sn₂ at 2.0 Å, which ranks 0.18 J/m² behind: valence offset −0.90 eV, conduction offset −0.71 eV, dipole +0.10 eV and work of separation 0.59 J/m², with a bare ionisation energy of 5.13 eV for CdSnP₂ and Se–P nearest across (its joined cell's furthest atom, of Cd, moved 1.11 Å; less sure, for a rearranged bare slab)"], "bonding": "shortest distance across 2.51 Å (Cd–P, the film's atom first); contacts within 1.17 times their covalent radii and 0.7 Å of both atoms' shortest: Cd–P 3.9 per nm² at 2.51–2.66 Å, Se–Cd 2.6 per nm² at 2.57–2.64 Å, Se–Sn 1.3 per nm² at 2.70 Å", "structure": {"cell_A": [[5.911, 0.0, 0.0], [0.0, 12.987, 0.0], [0.0, 0.0, 64.0]], "symbols": "Cd P Cd P P Sn Sn P P Sn Sn P P Cd Cd P P Cd Cd P P Sn Sn P P Sn Sn P P Cd Cd P P Cd Cd P P Sn Sn P P Sn Sn P P Cd Cd P P Cd Cd P P Sn Sn P P Sn Sn P P Cd Cd P P Cd Cd P P Sn Sn P P Sn Sn P P Cd P Cd Cd Se Cd Se Cd Se Cd Se Cd Se Cd Se Cd Se Cd Se Cd Se Cd Se Cd Se Cd Se Cd Se Cd Se Cd Se Cd Se Cd Se Cd Se Cd Se Cd Se Cd Se Cd Se Cd Se Cd Se Cd Se Cd Se Cd Se Cd Se Cd Se Cd Se Cd Se Cd Se Cd Se", "substrate_atoms": 80, "positions_from_the_learned_potential_A": [[2.9, 6.57, 7.6], [1.1, 8.11, 7.14], [2.49, 9.85, 8.39], [1.28, 12.09, 8.57], [4.63, 5.2, 8.68], [2.62, 0.81, 9.76], [0.01, 7.31, 9.27], [4.44, 9.29, 9.94], [1.44, 2.95, 9.69], [5.85, 11.26, 10.57], [2.99, 4.75, 10.58], [4.5, 0.3, 11.27], [1.49, 6.7, 11.23], [0.09, 2.34, 11.85], [2.93, 8.7, 11.94], [1.41, 10.69, 12.55], [4.4, 4.19, 12.58], [2.96, 12.64, 13.22], [0.0, 6.14, 13.22], [1.48, 1.63, 13.92], [4.43, 8.12, 13.92], [2.96, 3.57, 14.54], [0.0, 10.06, 14.54], [4.48, 12.02, 15.2], [1.52, 5.53, 15.2], [0.0, 1.0, 15.86], [2.96, 7.49, 15.86], [4.43, 2.93, 16.47], [1.48, 9.43, 16.47], [0.0, 4.91, 17.17], [2.96, 11.41, 17.17], [1.43, 0.38, 17.83], [4.39, 6.87, 17.83], [2.96, 2.34, 18.49], [0.0, 8.83, 18.49], [1.48, 4.32, 19.19], [4.43, 10.81, 19.19], [2.96, 6.26, 19.8], [0.0, 12.75, 19.8], [4.48, 1.73, 20.46], [1.52, 8.22, 20.46], [0.0, 3.69, 21.12], [2.96, 10.18, 21.12], [4.43, 5.62, 21.74], [1.48, 12.12, 21.74], [0.0, 7.61, 22.44], [2.96, 1.11, 22.44], [1.43, 3.07, 23.09], [4.39, 9.57, 23.09], [2.96, 5.03, 23.75], [0.0, 11.52, 23.75], [1.48, 7.01, 24.45], [4.43, 0.52, 24.45], [2.96, 8.95, 25.07], [0.0, 2.46, 25.07], [4.48, 4.42, 25.72], [1.52, 10.91, 25.72], [0.0, 6.38, 26.38], [2.96, 12.87, 26.38], [4.43, 8.32, 27.0], [1.48, 1.82, 27.0], [0.0, 10.3, 27.7], [2.96, 3.8, 27.7], [1.47, 5.84, 28.32], [4.36, 12.2, 28.38], [3.05, 7.71, 29.16], [0.01, 1.14, 28.95], [1.45, 9.64, 29.8], [4.56, 3.21, 29.53], [2.95, 11.58, 30.38], [5.89, 5.23, 30.23], [4.4, 6.99, 31.35], [1.56, 0.6, 30.88], [5.9, 8.98, 31.76], [3.03, 2.6, 31.38], [4.44, 10.95, 32.35], [1.68, 4.65, 31.94], [5.86, 0.05, 32.76], [4.29, 1.94, 33.36], [0.13, 3.58, 33.6], [2.35, 6.24, 56.12], [1.15, 8.41, 56.86], [5.78, 8.41, 54.58], [4.28, 6.24, 54.39], [2.78, 6.23, 52.21], [1.28, 8.4, 52.29], [5.78, 8.39, 50.06], [4.28, 6.23, 50.06], [2.83, 6.23, 47.86], [1.32, 8.39, 47.86], [5.78, 8.39, 45.66], [4.28, 6.23, 45.66], [2.83, 6.23, 43.45], [1.32, 8.39, 43.45], [5.78, 8.39, 41.25], [4.28, 6.23, 41.25], [2.99, 6.33, 38.88], [1.29, 8.37, 38.94], [5.91, 8.34, 36.62], [4.2, 6.38, 36.43], [2.84, 6.26, 33.71], [1.32, 8.49, 34.09], [2.35, 10.57, 56.12], [1.15, 12.74, 56.86], [5.78, 12.74, 54.58], [4.28, 10.57, 54.39], [2.78, 10.56, 52.21], [1.28, 12.73, 52.29], [5.78, 12.72, 50.06], [4.28, 10.56, 50.06], [2.83, 10.56, 47.86], [1.32, 12.72, 47.86], [5.78, 12.72, 45.66], [4.28, 10.56, 45.66], [2.83, 10.56, 43.45], [1.32, 12.72, 43.45], [5.78, 12.72, 41.25], [4.28, 10.56, 41.25], [2.88, 10.46, 39.02], [1.4, 12.64, 39.13], [5.73, 12.6, 37.05], [4.28, 10.44, 36.74], [2.98, 10.62, 34.43], [1.38, 12.66, 34.95], [2.35, 1.92, 56.12], [1.15, 4.08, 56.86], [5.78, 4.08, 54.58], [4.28, 1.91, 54.39], [2.78, 1.91, 52.21], [1.28, 4.07, 52.29], [5.78, 4.06, 50.06], [4.28, 1.9, 50.06], [2.83, 1.9, 47.86], [1.32, 4.06, 47.86], [5.78, 4.06, 45.66], [4.28, 1.9, 45.66], [2.83, 1.9, 43.45], [1.32, 4.06, 43.45], [5.78, 4.06, 41.25], [4.28, 1.9, 41.25], [2.67, 1.94, 39.18], [1.39, 4.21, 39.16], [5.6, 4.27, 37.13], [4.46, 1.9, 37.26], [2.73, 1.89, 35.31], [1.73, 4.32, 35.47]], "relaxed_positions_A": [[2.9, 6.57, 7.6], [1.1, 8.11, 7.14], [2.49, 9.85, 8.39], [1.28, 12.09, 8.57], [4.63, 5.2, 8.68], [2.62, 0.81, 9.76], [0.01, 7.31, 9.27], [4.44, 9.29, 9.94], [1.44, 2.95, 9.69], [5.85, 11.26, 10.57], [2.99, 4.75, 10.58], [4.5, 0.3, 11.27], [1.49, 6.7, 11.23], [0.09, 2.34, 11.85], [2.93, 8.7, 11.94], [1.41, 10.69, 12.55], [4.4, 4.19, 12.58], [2.96, 12.64, 13.22], [0.0, 6.14, 13.22], [1.48, 1.63, 13.92], [4.43, 8.12, 13.92], [2.96, 3.57, 14.54], [0.0, 10.06, 14.54], [4.48, 12.02, 15.2], [1.52, 5.53, 15.2], [0.0, 1.0, 15.86], [2.96, 7.49, 15.86], [4.43, 2.93, 16.47], [1.48, 9.43, 16.47], [0.0, 4.91, 17.17], [2.96, 11.41, 17.17], [1.43, 0.38, 17.83], [4.39, 6.87, 17.83], [2.96, 2.34, 18.49], [0.0, 8.83, 18.49], [1.48, 4.32, 19.19], [4.43, 10.81, 19.19], [2.96, 6.26, 19.8], [0.0, 12.75, 19.8], [4.48, 1.73, 20.46], [1.52, 8.22, 20.46], [0.0, 3.69, 21.12], [2.96, 10.18, 21.12], [4.43, 5.62, 21.74], [1.48, 12.12, 21.74], [0.0, 7.61, 22.44], [2.96, 1.11, 22.44], [1.43, 3.07, 23.09], [4.39, 9.57, 23.09], [2.96, 5.03, 23.75], [0.0, 11.52, 23.75], [1.48, 7.01, 24.45], [4.43, 0.52, 24.45], [2.96, 8.95, 25.07], [0.0, 2.46, 25.07], [4.48, 4.42, 25.72], [1.52, 10.91, 25.72], [0.0, 6.38, 26.38], [2.96, 12.87, 26.38], [4.43, 8.32, 27.0], [1.48, 1.82, 27.0], [0.0, 10.3, 27.7], [2.96, 3.8, 27.7], [1.47, 5.84, 28.32], [4.36, 12.19, 28.38], [3.06, 7.71, 29.17], [0.01, 1.13, 28.95], [1.45, 9.63, 29.8], [4.57, 3.21, 29.52], [2.95, 11.57, 30.38], [5.88, 5.23, 30.23], [4.4, 6.98, 31.35], [1.56, 0.6, 30.89], [5.9, 8.97, 31.77], [3.04, 2.59, 31.38], [4.44, 10.95, 32.36], [1.68, 4.64, 31.92], [5.86, 0.05, 32.78], [4.29, 1.95, 33.37], [0.12, 3.6, 33.59], [2.36, 6.26, 56.14], [1.16, 8.42, 56.87], [5.79, 8.42, 54.59], [4.29, 6.26, 54.41], [2.79, 6.25, 52.23], [1.29, 8.42, 52.31], [5.79, 8.41, 50.08], [4.29, 6.24, 50.08], [2.83, 6.24, 47.87], [1.33, 8.41, 47.87], [5.79, 8.41, 45.67], [4.29, 6.24, 45.67], [2.83, 6.24, 43.47], [1.33, 8.41, 43.47], [5.79, 8.41, 41.27], [4.29, 6.24, 41.27], [2.99, 6.33, 38.91], [1.3, 8.37, 38.96], [5.91, 8.36, 36.64], [4.2, 6.41, 36.48], [2.83, 6.22, 33.72], [1.31, 8.48, 34.07], [2.36, 10.59, 56.14], [1.16, 12.75, 56.87], [5.79, 12.75, 54.59], [4.29, 10.59, 54.41], [2.79, 10.58, 52.23], [1.29, 12.74, 52.31], [5.79, 12.74, 50.08], [4.29, 10.57, 50.08], [2.83, 10.57, 47.87], [1.33, 12.74, 47.87], [5.79, 12.74, 45.67], [4.29, 10.57, 45.67], [2.83, 10.57, 43.47], [1.33, 12.74, 43.47], [5.79, 12.74, 41.27], [4.29, 10.57, 41.27], [2.89, 10.47, 39.03], [1.4, 12.64, 39.14], [5.72, 12.6, 37.06], [4.27, 10.45, 36.75], [2.97, 10.62, 34.43], [1.37, 12.65, 34.97], [2.36, 1.93, 56.14], [1.16, 4.1, 56.87], [5.79, 4.09, 54.59], [4.29, 1.93, 54.41], [2.79, 1.92, 52.23], [1.29, 4.09, 52.31], [5.79, 4.08, 50.08], [4.29, 1.91, 50.08], [2.83, 1.91, 47.87], [1.33, 4.08, 47.87], [5.79, 4.08, 45.67], [4.29, 1.91, 45.67], [2.83, 1.91, 43.47], [1.33, 4.08, 43.47], [5.79, 4.08, 41.27], [4.29, 1.91, 41.27], [2.68, 1.94, 39.19], [1.39, 4.22, 39.18], [5.6, 4.29, 37.15], [4.47, 1.91, 37.27], [2.73, 1.88, 35.33], [1.72, 4.32, 35.47]], "largest_force_eV_per_A": 0.016}, "notes_on_the_results": {"warnings": ["CdSnP₂'s bare levels, and so the dipole, are those of its partly filled plane, and may be far from a real surface's. So may the line-up, where the crystals hardly bond."]}, "run_times": ["structure search with the learned potential PET-MAD and D3 (146 atoms): 372 s on 16 vCPUs (AMD EPYC).", "r²SCAN+rVV10 potentials and edges of a bulk crystal in our DFT code, 2 runs (2 to 8 atoms): 6 to 12 s each on 16 vCPUs (AMD EPYC, Intel Xeon).", "HSE06 band edges of a bulk crystal in our DFT code, 2 runs (2 to 8 atoms): 9 to 11 s each on 16 vCPUs (AMD EPYC, Intel Xeon).", "r²SCAN+rVV10 relaxation of a slab in our DFT code, 5 runs (66 to 146 atoms): 82 to 684 s each on 16 vCPUs (AMD EPYC).", "r²SCAN+rVV10 single point of a slab in our DFT code, 5 runs (66 to 146 atoms): 74 to 332 s each on 16 vCPUs (AMD EPYC, Intel Xeon)."]}